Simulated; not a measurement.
{"material": "amorphous Si₆₃Y₃₇ oxynitride with 11% N", "family": "silicate, aluminate and oxynitride glasses", "design": {"Al": 0, "Mg": 0, "Sr": 0, "La": 0, "Y": 37, "Sc": 0, "Ta": 0, "Ti": 0, "nitrogen": 11}, "nominal_atomic_percent": {"Si": 23.16, "Y": 13.6, "O": 56.28, "N": 6.96}, "method": "One small cell of this glass, which a learned potential quenched from the melt. r²SCAN in the DFT code relaxed the atoms without spin, in a cell whose volume the potential had set, and HSE06 was run on the result. A gap lies between a cell's highest filled and lowest empty levels at Γ, so tail and defect states count. The formation energy is from the elements' crystals and O₂ and N₂ molecules, with no correction. The quench is many orders of magnitude faster than any real melt's, and the glass has no hydrogen or pores, so a deposited film may be denser or lighter. This composition may crystallise, unmix or lose nitrogen when it is really melted.", "check_against_measurements": "None of these values has been checked against measurements.", "atoms_in_the_cell": {"N": 5, "O": 45, "Si": 18, "Y": 11}, "shows_crystalline_order": false, "formation_energy_ev_per_atom": -3.046, "r2scan_gap_ev": 4.041, "hse06_gap_ev": 4.944, "relaxation": {"converged": true, "steps": 9, "energy_change_ev": -0.108, "largest_force_left_ev_per_angstrom": 0.045}, "structure_from_the_learned_potential": {"cubic_cell_side_angstrom": 10.221, "positions_angstrom": {"N": [[9.919, 2.031, 3.326], [8.477, 1.416, 5.684], [8.981, 0.472, 1.289], [6.392, 0.714, 7.37], [4.798, 8.633, 6.419]], "O": [[9.033, 9.635, 3.898], [2.629, 8.503, 4.969], [6.619, 7.074, 3.513], [6.991, 5.051, 1.716], [1.186, 0.48, 10.076], [3.941, 9.345, 0.16], [10.062, 9.307, 6.234], [4.234, 1.425, 8.726], [6.447, 2.838, 9.121], [5.929, 7.516, 0.951], [7.396, 9.064, 5.862], [5.564, 4.985, 9.163], [3.61, 7.873, 2.268], [6.554, 8.437, 8.451], [6.602, 5.742, 7.171], [8.29, 3.807, 4.252], [5.04, 5.366, 4.95], [2.516, 10.151, 7.287], [9.144, 0.148, 8.923], [3.642, 6.739, 10.128], [8.304, 7.284, 1.474], [2.754, 4.137, 0.018], [3.77, 0.49, 3.81], [5.885, 1.658, 4.88], [2.426, 5.379, 4.075], [9.681, 2.685, 10.079], [0.998, 9.866, 2.736], [4.304, 5.057, 2.363], [0.632, 6.973, 2.045], [0.689, 4.594, 8.544], [9.738, 5.137, 0.598], [8.286, 4.53, 8.677], [9.872, 6.44, 5.194], [2.375, 7.646, 7.45], [9.896, 7.692, 9.786], [3.869, 3.139, 3.933], [5.949, 9.902, 2.371], [6.303, 0.545, 10.165], [6.815, 3.368, 6.716], [3.011, 4.887, 7.579], [6.651, 2.355, 1.824], [3.638, 1.903, 6.14], [2.033, 2.475, 8.16], [4.359, 1.723, 1.266], [0.257, 3.374, 5.726]], "Si": [[3.955, 4.766, 3.954], [9.788, 0.454, 2.774], [9.85, 0.977, 10.155], [6.263, 9.222, 7.079], [6.865, 6.62, 1.996], [6.725, 4.341, 8.135], [3.108, 8.754, 6.492], [5.857, 1.372, 8.816], [6.892, 1.835, 6.154], [2.256, 4.01, 8.71], [3.112, 1.446, 7.57], [9.627, 4.204, 9.433], [8.758, 9.945, 5.516], [9.388, 2.653, 4.806], [5.819, 1.008, 1.504], [4.264, 1.761, 4.645], [4.319, 7.93, 0.774], [9.751, 6.794, 0.888]], "Y": [[7.74, 9.034, 10.208], [0.67, 9.085, 8.308], [0.621, 8.089, 4.161], [8.505, 3.286, 2.064], [5.16, 3.827, 0.761], [2.75, 0.258, 1.545], [4.899, 8.708, 3.952], [4.569, 6.523, 7.969], [2.464, 5.825, 1.584], [1.201, 5.212, 5.996], [7.273, 5.574, 5.157]]}}, "structure_relaxed_by_dft": {"cubic_cell_side_angstrom": 10.221, "positions_angstrom": {"N": [[9.937, 2.035, 3.363], [8.464, 1.426, 5.67], [8.991, 0.54, 1.307], [6.388, 0.726, 7.369], [4.828, 8.63, 6.441]], "O": [[9.065, 9.644, 3.91], [2.656, 8.498, 5.0], [6.554, 7.023, 3.496], [6.988, 5.023, 1.684], [1.181, 0.489, 10.066], [3.936, 9.281, 0.084], [10.066, 9.332, 6.247], [4.259, 1.513, 8.706], [6.512, 2.841, 9.136], [5.896, 7.475, 0.925], [7.398, 9.091, 5.85], [5.562, 4.965, 9.169], [3.582, 7.931, 2.262], [6.645, 8.449, 8.442], [6.596, 5.749, 7.181], [8.28, 3.813, 4.236], [4.943, 5.346, 4.999], [2.544, 10.163, 7.297], [9.139, 0.164, 8.936], [3.604, 6.685, 10.162], [8.29, 7.279, 1.494], [2.743, 4.08, 0.039], [3.804, 0.485, 3.803], [5.882, 1.704, 4.877], [2.395, 5.36, 4.018], [9.695, 2.703, 10.07], [1.006, 9.871, 2.7], [4.306, 5.084, 2.363], [0.63, 6.988, 2.037], [0.715, 4.614, 8.555], [9.76, 5.15, 0.606], [8.309, 4.567, 8.675], [9.985, 6.471, 5.207], [2.413, 7.667, 7.486], [9.874, 7.719, 9.797], [3.841, 3.133, 3.894], [5.975, 9.875, 2.341], [6.279, 0.538, 10.154], [6.812, 3.389, 6.715], [3.042, 4.864, 7.606], [6.609, 2.341, 1.851], [3.64, 1.933, 6.127], [2.019, 2.474, 8.144], [4.339, 1.689, 1.259], [0.21, 3.395, 5.773]], "Si": [[3.923, 4.758, 3.933], [9.815, 0.463, 2.788], [9.847, 0.994, 10.154], [6.29, 9.236, 7.086], [6.837, 6.595, 1.973], [6.742, 4.349, 8.15], [3.145, 8.758, 6.519], [5.874, 1.398, 8.815], [6.887, 1.846, 6.159], [2.265, 3.991, 8.717], [3.125, 1.461, 7.557], [9.643, 4.218, 9.436], [8.763, 9.964, 5.516], [9.374, 2.675, 4.82], [5.796, 0.989, 1.498], [4.265, 1.772, 4.635], [4.286, 7.898, 0.772], [9.738, 6.809, 0.894]], "Y": [[7.744, 9.054, 0.012], [0.683, 9.108, 8.309], [0.659, 8.107, 4.165], [8.504, 3.203, 2.056], [5.155, 3.82, 0.771], [2.753, 0.202, 1.504], [4.89, 8.717, 3.956], [4.558, 6.485, 7.972], [2.416, 5.754, 1.58], [1.224, 5.19, 5.982], [7.149, 5.491, 5.145]]}}, "run_times": ["a learned potential's quench at 7 K/ps in LAMMPS, 4 melts to a run, 4 runs (400 atoms): 3,274 to 4,232 s each on 4 vCPUs (AMD EPYC, Intel Xeon).", "a learned potential's quench of 6 small cells in LAMMPS (79 atoms): 232 s on 4 vCPUs (AMD EPYC).", "r²SCAN relaxation, 6 runs (79 to 84 atoms): 33 to 52 s each on 16 vCPUs (AMD EPYC, Intel Xeon).", "r²SCAN single point, 6 runs (79 to 84 atoms): 5 to 11 s each on 16 vCPUs (AMD EPYC, Intel Xeon).", "HSE06 single point, 6 runs (79 to 84 atoms): 12 to 24 s each on 16 vCPUs (AMD EPYC, Intel Xeon)."]}